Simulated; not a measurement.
{"material": "Pm-3m VRh₃(100) on P31c Si₃N₄(10-10)", "family": "metals on semiconductors and insulators", "design": {"substrate": "Si3N4 P31c", "film": "VRh3", "fit": 1}, "method": "One abrupt interface between two stoichiometric slabs in vacuum, at 0 K, with the film strained to the substrate. Indices are on the axes of each space group's standard setting. Each crystal was relaxed beforehand in r²SCAN+rVV10 in VASP. The learned potential PET-MAD ranked its faces and endings, and with D3 chose the arrangement, and but for magnetic metals and some other magnets set the film's thinning and inner displacements and each slab's far face, which DFT holds as they are. r²SCAN+rVV10 in our DFT code (PAW, 480 eV, dipole correction) relaxed up to 6 Å on each side of the interface, and the same atoms of each slab alone, for up to three pairs of endings. The values are those of the pair with the highest work of separation less the cost of its two cuts, which is the potential's less what the bare slabs gain in DFT. Band edges are those of the unstrained bulk crystals in HSE06, plus any spin–orbit shift from r²SCAN in VASP, lined up by the atoms' potentials in each slab's middle, and followed to the interface along any field there.", "check_against_measurements": {"summary": "The barriers were compared with published measurements on 249 pairs, whatever face was measured and with a pair's two barriers related by its measured gap, and were 0.45 eV off for electrons and 0.53 for holes (root mean square), with the largest misses on wide gaps. Their differences between two substrates under one metal beat predicting none, though for electrons only narrowly without the gaps of over 5 eV, but those between two metals on one substrate didn't: they were 0.44 eV off against 0.38, though 70% of those measured at 0.2 eV or more had the right sign. The works were compared with those of 62 pairs, mostly from liquid drops on ceramics or glass and then raised by 28% (the median by which the solid metals' calculated surface energies exceed their liquids' measured surface tensions), and were 0.76 J/m² too high on average, most of all on nitrides, SiC and diamond, and their differences were worse than predicting none (1.04 against 0.54 J/m²). The dipole is unchecked. Where two metals' barriers were calculated to differ by 0.65 eV or more, the measured difference was typically a third of that, so a ranking of metals is the calculation's, and may not hold in real contacts. The 25 electron barriers that were calculated at 0.6 eV or less, with 1.5 eV or more for holes, were 0.5 eV too low on average. About a fifth of the library was added after this comparison: most of its magnets, ordered alloys and semimetals, every crystal of over 24 atoms, and those with Pr, Nd or a noble gas. Eleven electron barriers with those metals, seven of them Cr's, were then 0.77 eV off, or 0.43 without Cr on BN, which was 2.2 eV too low. Three more were stopped unfinished.", "properties": {"electron barrier": {"bar": "missed, with an error in a change of substrate of 0.63 eV, against a bar of 0.40 and 1.31 for predicting no change", "least_change_taken_as_resolved": "0.65 eV"}, "hole barrier": {"bar": "missed, with an error in a change of substrate of 0.80 eV, against a bar of 0.40 and 1.71 for predicting no change", "least_change_taken_as_resolved": "0.8 eV"}}, "failed": {"a barrier's change between two metals on one substrate": "an error of 0.44 eV, against a bar of 0.40 and 0.38 for predicting no change", "work of separation": "an error in a change of 1.04 J/m², against a bar of 0.45 and 0.54 for predicting no change"}}, "known_limit": "Against measurements of liquid metals on crystals with a gap, this method's works of separation did worse than predicting no change. They are those of ideal, clean faces, and can be many times the measured ones, above all on diamond, SiC and nitrides.", "warnings": ["Only those faces of Si₃N₄ that have small cells were tried, so it may have one of lower energy.", "Nothing tests how far the two crystals would react in time, or whether this interface could be grown. Other faces, endings or oxygen contents can give very different values."], "caution": "Some of these results are doubtful; see the notes after them.", "substrate": {"formula": "Si3N4", "space_group": "P31c", "lattice_lengths_A": [7.744, 7.744, 5.614], "face": "(10-10)", "cells_in_the_ending": 1, "outer_planes_before_relaxing": "N₂, Si₂N at 0.5 Å, Si at 1.1 Å, Si at 1.7 Å (the cut goes through a plane of N₄, and leaves it partly filled, with N₂)", "on_the_relaxed_bare_face": "each element's outermost atom lies at a depth of 0.0 Å for N and 0.7 Å for Si", "hse06_gap_eV": 6.14, "r2scan_rvv10_gap_without_spin_orbit_coupling_eV": 5.31, "spin_orbit_coupling_included": false, "bare_ionisation_energy_eV": 8.44, "bare_electron_affinity_eV": 2.29}, "film": {"formula": "VRh3", "space_group": "Pm-3m", "lattice_lengths_A": [3.769, 3.769, 3.769], "face": "(100)", "cells_in_the_ending": 1, "outer_planes_before_relaxing": "VRh, Rh₂ at 1.9 Å", "on_the_relaxed_bare_face": "each element's outermost atom lies at a depth of 0.0 Å for Rh and 0.3 Å for V", "note": "The lattice lengths are the unstrained crystal's, and the bare levels the strained film's.", "bare_work_function_eV": 4.99}, "fit": "6 cells of VRh₃(100) on 2 of Si₃N₄(10-10), with [010] along [1-210], in 86.9 Å² and 264 atoms; the film is strained by +2.7% and −0.7% in the plane and −0.7% along its normal", "values": {"electron_barrier_eV": 3.95, "hole_barrier_eV": 2.19, "work_of_separation_J_per_m2": 3.75, "shortest_distance_across_A": 1.84, "interface_dipole_eV": -1.26}, "standard_errors": {}, "definitions": {"electron_barrier_eV": "The substrate's conduction edge less the Fermi level.", "hole_barrier_eV": "The Fermi level less the substrate's valence edge.", "work_of_separation_J_per_m2": "The energy to part the interface into two relaxed slabs, with the film still strained.", "shortest_distance_across_A": "The shortest distance between an atom of the substrate and one of the film.", "interface_dipole_eV": "How far joining raises the film's levels against the substrate's, from where a common vacuum level puts them."}, "search": ["the learned potential PET-MAD, with D3's dispersion, relaxed 32 placings of 4 pairs of endings, and has a work of separation of 3.69 J/m² for this one", "Si₃N₄ ends, before relaxing and in one cell of its face, in N₂, Si₂N at 0.5 Å, Si at 1.1 Å, Si at 1.7 Å (the cut goes through a plane of N₄, and leaves it partly filled, with N₂)", "VRh₃ ends, before relaxing and in one cell of its face, in VRh, Rh₂ at 1.9 Å"], "other_endings": ["in the same DFT with Si₃N₄ ending in Si, SiN at 0.7 Å, N₄ at 1.2 Å, Si at 1.7 Å (the cut goes through a plane of Si₂, and leaves it partly filled, with Si), which ranks 0.63 J/m² behind: electron barrier 3.80 eV, hole barrier 2.34 eV, dipole +0.66 eV and work of separation 2.89 J/m², with a bare ionisation energy of 6.67 eV for Si₃N₄ and V–N nearest across (its joined cell's furthest atom, of Rh, moved 1.41 Å; less sure, for states deep in a bare slab's gap and a rearranged joined cell)", "in the same DFT with Si₃N₄ ending in Si, SiN at 0.7 Å, N₄ at 1.2 Å, Si at 1.7 Å (the cut goes through a plane of Si₂, and leaves it partly filled, with Si) and VRh₃ ending in Rh₂, VRh at 1.9 Å, which ranks 1.29 J/m² behind: electron barrier 4.41 eV, hole barrier 1.73 eV, dipole −0.25 eV and work of separation 2.24 J/m², with a bare ionisation energy of 6.67 eV for Si₃N₄, a bare work function of 4.68 eV for VRh₃ and Rh–N nearest across (its joined cell's furthest atom, of Si, moved 0.90 Å; less sure, for states deep in a bare slab's gap)"], "bonding": "shortest distance across 1.84 Å (V–N, the film's atom first); contacts within 1.17 times their covalent radii and 0.7 Å of both atoms' shortest: V–N 6.9 per nm² at 1.84–2.09 Å, Rh–N 6.9 per nm² at 2.09–2.22 Å, Rh–Si 9.2 per nm² at 2.26–2.76 Å, V–Si 3.5 per nm² at 2.49–2.60 Å", "structure": {"cell_A": [[0.0, 7.744, 0.0], [-11.227, 0.0, 0.0], [0.0, 0.0, 48.0]], "symbols": "N N N Si Si Si Si N N N N N Si Si Si Si N N N N N Si Si Si Si N N N N N N Si Si Si Si N N N N N Si Si Si Si N N N N N Si Si Si Si N N N N N N Si Si Si Si N N N N N Si Si Si Si N N N N N Si Si Si Si N N N N N N Si Si Si Si N N N N N Si Si Si Si N N N N N Si Si Si Si N N N N N N Si Si Si Si N N N N N Si Si Si Si N N N N N Si Si Si Si N N N N N N Si Si Si Si N N N N N Si Si Si Si N N N N N Si Si Si Si N N N Rh Rh V Rh Rh Rh V Rh Rh Rh V Rh Rh Rh V Rh Rh Rh V Rh Rh Rh V Rh Rh Rh V Rh Rh Rh V Rh Rh Rh V Rh Rh Rh V Rh Rh Rh V Rh Rh Rh V Rh Rh Rh V Rh Rh Rh V Rh Rh Rh V Rh Rh Rh V Rh Rh Rh V Rh Rh Rh V Rh Rh Rh V Rh Rh Rh V Rh Rh Rh V Rh Rh Rh V Rh Rh Rh V Rh Rh Rh V Rh", "substrate_atoms": 168, "positions_from_the_learned_potential_A": [[-2.83, 3.97, 7.35], [-4.77, 6.24, 6.77], [-4.1, 1.29, 6.95], [-10.55, 0.01, 7.46], [-3.77, 5.33, 7.65], [-3.86, 2.57, 7.96], [-1.45, 3.57, 8.62], [-5.48, 2.8, 8.86], [-2.6, 2.41, 9.16], [-0.17, 0.0, 9.0], [-4.07, 5.55, 9.33], [-1.34, 5.07, 9.52], [-0.02, 6.18, 9.78], [-0.03, 1.43, 10.05], [-2.82, 5.23, 10.44], [-2.83, 2.24, 10.81], [-4.17, 1.18, 11.02], [-1.27, 1.65, 11.31], [-3.12, 3.85, 11.41], [-5.43, 6.54, 11.47], [-2.62, 6.52, 11.56], [-4.03, 7.45, 11.92], [-1.17, 6.43, 12.51], [-1.17, 1.63, 13.05], [-2.81, 4.09, 13.08], [-1.28, 4.9, 13.33], [-2.59, 2.45, 13.61], [-3.97, 7.74, 13.63], [-1.16, 7.74, 13.63], [-5.4, 2.45, 13.65], [-4.08, 4.9, 13.94], [-0.0, 4.09, 14.18], [-3.97, 1.63, 14.21], [-3.97, 6.43, 14.75], [-1.17, 7.43, 15.33], [-5.4, 6.5, 15.74], [-2.59, 6.54, 15.76], [-0.32, 3.87, 15.87], [-4.08, 1.69, 15.94], [-1.28, 1.16, 16.25], [-0.0, 2.3, 16.52], [-0.0, 5.22, 16.9], [-2.81, 1.35, 17.07], [-2.81, 6.17, 17.45], [-4.08, 5.03, 17.72], [-1.28, 5.56, 18.03], [-3.12, 7.74, 18.1], [-5.4, 2.66, 18.2], [-2.59, 2.63, 18.22], [-3.97, 3.56, 18.64], [-1.17, 2.56, 19.22], [-1.17, 5.5, 19.76], [-2.81, 0.22, 19.79], [-1.28, 1.03, 20.03], [-2.59, 6.32, 20.32], [-3.97, 3.87, 20.34], [-1.16, 3.87, 20.34], [-5.4, 6.32, 20.36], [-4.08, 1.03, 20.64], [-0.0, 0.22, 20.89], [-3.97, 5.5, 20.92], [-3.97, 2.56, 21.44], [-1.18, 3.55, 22.03], [-5.38, 2.64, 22.44], [-2.6, 2.65, 22.47], [-0.34, 7.73, 22.56], [-4.1, 5.55, 22.64], [-1.29, 5.03, 22.93], [-0.0, 6.15, 23.21], [-11.2, 1.34, 23.55], [-2.81, 5.29, 23.75], [-2.82, 2.32, 24.16], [-4.1, 1.2, 24.53], [-1.21, 1.83, 24.63], [-3.13, 3.92, 24.79], [-5.37, 6.51, 24.91], [-2.58, 6.64, 24.81], [-3.97, 7.43, 25.51], [-1.21, 6.59, 25.88], [-0.79, 1.88, 26.3], [-2.84, 4.06, 26.46], [-1.59, 5.2, 26.85], [-2.34, 2.43, 26.98], [-0.9, 0.22, 26.89], [-8.44, 3.97, 7.35], [-10.38, 6.24, 6.77], [-9.71, 1.29, 6.95], [-4.94, 0.01, 7.46], [-9.39, 5.33, 7.65], [-9.47, 2.57, 7.96], [-7.07, 3.57, 8.62], [-11.09, 2.8, 8.86], [-8.21, 2.41, 9.16], [-5.78, 0.0, 9.0], [-9.68, 5.55, 9.33], [-6.95, 5.07, 9.52], [-5.63, 6.18, 9.78], [-5.65, 1.43, 10.05], [-8.43, 5.23, 10.44], [-8.44, 2.24, 10.81], [-9.78, 1.18, 11.02], [-6.88, 1.65, 11.31], [-8.73, 3.85, 11.41], [-11.05, 6.54, 11.47], [-8.23, 6.52, 11.56], [-9.64, 7.45, 11.92], [-6.78, 6.43, 12.51], [-6.78, 1.63, 13.05], [-8.42, 4.09, 13.08], [-6.89, 4.9, 13.33], [-8.2, 2.45, 13.61], [-9.58, 7.74, 13.63], [-6.78, 7.74, 13.63], [-11.01, 2.45, 13.65], [-9.7, 4.9, 13.94], [-5.61, 4.09, 14.18], [-9.59, 1.63, 14.21], [-9.59, 6.43, 14.75], [-6.78, 7.43, 15.33], [-11.01, 6.5, 15.74], [-8.2, 6.54, 15.76], [-5.93, 3.87, 15.87], [-9.7, 1.69, 15.94], [-6.89, 1.16, 16.25], [-5.61, 2.3, 16.52], [-5.61, 5.22, 16.9], [-8.42, 1.35, 17.07], [-8.42, 6.17, 17.45], [-9.7, 5.03, 17.72], [-6.89, 5.56, 18.03], [-8.74, 7.74, 18.1], [-11.01, 2.66, 18.2], [-8.2, 2.63, 18.22], [-9.59, 3.56, 18.64], [-6.78, 2.56, 19.22], [-6.78, 5.5, 19.76], [-8.42, 0.22, 19.79], [-6.89, 1.03, 20.03], [-8.2, 6.32, 20.32], [-9.58, 3.87, 20.34], [-6.78, 3.87, 20.34], [-11.01, 6.32, 20.36], [-9.7, 1.03, 20.64], [-5.61, 0.22, 20.89], [-9.59, 5.5, 20.92], [-9.58, 2.56, 21.43], [-6.79, 3.56, 22.05], [-11.0, 2.62, 22.41], [-8.21, 2.65, 22.45], [-5.93, 0.01, 22.59], [-9.69, 5.57, 22.65], [-6.92, 5.01, 23.02], [-5.62, 6.17, 23.24], [-5.58, 1.37, 23.6], [-8.46, 5.22, 23.84], [-8.47, 2.28, 24.11], [-9.72, 1.1, 24.45], [-6.88, 1.85, 24.65], [-8.92, 3.83, 24.79], [-11.03, 6.44, 24.9], [-8.2, 6.51, 25.0], [-9.65, 7.36, 25.49], [-6.74, 6.53, 25.94], [-6.85, 1.86, 26.35], [-9.35, 3.65, 26.47], [-6.71, 5.34, 27.19], [-8.48, 2.17, 26.83], [-6.5, 0.26, 26.86], [-3.63, 5.17, 41.2], [-5.51, 7.11, 41.23], [-5.5, 5.17, 39.55], [-3.64, 7.11, 39.46], [-3.64, 5.17, 37.58], [-5.51, 7.11, 37.6], [-5.51, 5.17, 35.77], [-3.64, 7.11, 35.77], [-3.64, 5.17, 33.9], [-5.51, 7.11, 33.9], [-5.52, 5.13, 32.1], [-3.62, 7.1, 32.05], [-3.62, 5.17, 30.26], [-5.49, 7.09, 30.2], [-5.4, 5.23, 28.48], [-3.74, 7.12, 27.95], [-11.12, 5.17, 41.2], [-1.77, 7.11, 41.23], [-1.76, 5.17, 39.55], [-11.13, 7.11, 39.46], [-11.12, 5.17, 37.58], [-1.77, 7.11, 37.6], [-1.77, 5.17, 35.77], [-11.12, 7.11, 35.77], [-11.12, 5.17, 33.9], [-1.77, 7.11, 33.9], [-1.77, 5.16, 32.08], [-11.17, 7.12, 32.02], [-11.06, 5.18, 30.11], [-1.77, 7.09, 30.12], [-1.74, 5.19, 28.7], [-10.33, 7.31, 27.78], [-7.38, 5.17, 41.2], [-9.25, 7.11, 41.23], [-9.25, 5.17, 39.55], [-7.38, 7.11, 39.46], [-7.38, 5.17, 37.58], [-9.25, 7.11, 37.6], [-9.25, 5.17, 35.77], [-7.38, 7.11, 35.77], [-7.38, 5.17, 33.9], [-9.25, 7.11, 33.9], [-9.24, 5.21, 32.11], [-7.36, 7.14, 32.04], [-7.4, 5.16, 30.25], [-9.27, 7.12, 30.3], [-9.22, 5.15, 28.47], [-7.55, 7.01, 28.37], [-3.63, 1.3, 41.2], [-5.51, 3.24, 41.23], [-5.5, 1.3, 39.55], [-3.64, 3.23, 39.46], [-3.64, 1.3, 37.58], [-5.51, 3.23, 37.6], [-5.51, 1.3, 35.77], [-3.64, 3.23, 35.77], [-3.64, 1.3, 33.9], [-5.51, 3.23, 33.9], [-5.52, 1.33, 32.1], [-3.63, 3.22, 32.04], [-3.63, 1.27, 30.23], [-5.53, 3.26, 30.21], [-5.38, 1.03, 28.29], [-3.8, 3.21, 28.32], [-11.12, 1.3, 41.2], [-1.77, 3.24, 41.23], [-1.76, 1.3, 39.55], [-11.13, 3.23, 39.46], [-11.12, 1.3, 37.58], [-1.77, 3.23, 37.6], [-1.77, 1.3, 35.77], [-11.12, 3.23, 35.77], [-11.12, 1.3, 33.9], [-1.77, 3.23, 33.9], [-1.75, 1.3, 32.1], [-11.12, 3.23, 32.0], [-11.16, 1.29, 30.08], [-1.76, 3.21, 30.12], [-1.93, 1.21, 28.42], [-11.07, 3.24, 28.01], [-7.38, 1.3, 41.2], [-9.25, 3.24, 41.23], [-9.25, 1.3, 39.55], [-7.38, 3.23, 39.46], [-7.38, 1.3, 37.58], [-9.25, 3.23, 37.6], [-9.25, 1.3, 35.77], [-7.38, 3.23, 35.77], [-7.38, 1.3, 33.9], [-9.25, 3.23, 33.9], [-9.25, 1.28, 32.04], [-7.4, 3.2, 32.04], [-7.33, 1.33, 30.11], [-9.24, 3.24, 30.16], [-9.17, 1.45, 28.46], [-7.23, 3.46, 28.08]], "relaxed_positions_A": [[-2.83, 3.97, 7.35], [-4.77, 6.24, 6.77], [-4.1, 1.29, 6.95], [-10.55, 0.01, 7.46], [-3.77, 5.33, 7.65], [-3.86, 2.57, 7.96], [-1.45, 3.57, 8.62], [-5.48, 2.8, 8.86], [-2.6, 2.41, 9.16], [-0.17, 0.0, 9.0], [-4.07, 5.55, 9.33], [-1.34, 5.07, 9.52], [-0.02, 6.18, 9.78], [-0.03, 1.43, 10.05], [-2.82, 5.23, 10.44], [-2.83, 2.24, 10.81], [-4.17, 1.18, 11.02], [-1.27, 1.65, 11.31], [-3.12, 3.85, 11.41], [-5.43, 6.54, 11.47], [-2.62, 6.52, 11.56], [-4.03, 7.45, 11.92], [-1.17, 6.43, 12.51], [-1.17, 1.63, 13.05], [-2.81, 4.09, 13.08], [-1.28, 4.9, 13.33], [-2.59, 2.45, 13.61], [-3.97, 7.74, 13.63], [-1.16, 7.74, 13.63], [-5.4, 2.45, 13.65], [-4.08, 4.9, 13.94], [-0.0, 4.09, 14.18], [-3.97, 1.63, 14.21], [-3.97, 6.43, 14.75], [-1.17, 7.43, 15.33], [-5.4, 6.5, 15.74], [-2.59, 6.54, 15.76], [-0.32, 3.87, 15.87], [-4.08, 1.69, 15.94], [-1.28, 1.16, 16.25], [-0.0, 2.3, 16.52], [-0.0, 5.22, 16.9], [-2.81, 1.35, 17.07], [-2.81, 6.17, 17.45], [-4.08, 5.03, 17.72], [-1.28, 5.56, 18.03], [-3.12, 7.74, 18.1], [-5.4, 2.66, 18.2], [-2.59, 2.63, 18.22], [-3.97, 3.56, 18.64], [-1.17, 2.56, 19.22], [-1.17, 5.5, 19.76], [-2.81, 0.22, 19.79], [-1.28, 1.03, 20.03], [-2.59, 6.32, 20.32], [-3.97, 3.87, 20.34], [-1.16, 3.87, 20.34], [-5.4, 6.32, 20.36], [-4.08, 1.03, 20.64], [-0.0, 0.22, 20.89], [-3.97, 5.5, 20.92], [-3.97, 2.56, 21.45], [-1.18, 3.55, 22.04], [-5.38, 2.63, 22.44], [-2.6, 2.65, 22.48], [-0.32, 7.73, 22.57], [-4.1, 5.55, 22.64], [-1.29, 5.03, 22.94], [-0.0, 6.15, 23.21], [-11.2, 1.34, 23.56], [-2.81, 5.29, 23.77], [-2.82, 2.32, 24.18], [-4.11, 1.2, 24.55], [-1.21, 1.83, 24.65], [-3.13, 3.92, 24.81], [-5.37, 6.5, 24.93], [-2.58, 6.62, 24.85], [-3.97, 7.42, 25.55], [-1.2, 6.55, 25.89], [-0.8, 1.86, 26.32], [-2.81, 4.05, 26.47], [-1.51, 5.15, 26.86], [-2.37, 2.4, 26.98], [-0.88, 0.2, 26.9], [-8.44, 3.97, 7.35], [-10.38, 6.24, 6.77], [-9.71, 1.29, 6.95], [-4.94, 0.01, 7.46], [-9.39, 5.33, 7.65], [-9.47, 2.57, 7.96], [-7.07, 3.57, 8.62], [-11.09, 2.8, 8.86], [-8.21, 2.41, 9.16], [-5.78, 0.0, 9.0], [-9.68, 5.55, 9.33], [-6.95, 5.07, 9.52], [-5.63, 6.18, 9.78], [-5.65, 1.43, 10.05], [-8.43, 5.23, 10.44], [-8.44, 2.24, 10.81], [-9.78, 1.18, 11.02], [-6.88, 1.65, 11.31], [-8.73, 3.85, 11.41], [-11.05, 6.54, 11.47], [-8.23, 6.52, 11.56], [-9.64, 7.45, 11.92], [-6.78, 6.43, 12.51], [-6.78, 1.63, 13.05], [-8.42, 4.09, 13.08], [-6.89, 4.9, 13.33], [-8.2, 2.45, 13.61], [-9.58, 7.74, 13.63], [-6.78, 7.74, 13.63], [-11.01, 2.45, 13.65], [-9.7, 4.9, 13.94], [-5.61, 4.09, 14.18], [-9.59, 1.63, 14.21], [-9.59, 6.43, 14.75], [-6.78, 7.43, 15.33], [-11.01, 6.5, 15.74], [-8.2, 6.54, 15.76], [-5.93, 3.87, 15.87], [-9.7, 1.69, 15.94], [-6.89, 1.16, 16.25], [-5.61, 2.3, 16.52], [-5.61, 5.22, 16.9], [-8.42, 1.35, 17.07], [-8.42, 6.17, 17.45], [-9.7, 5.03, 17.72], [-6.89, 5.56, 18.03], [-8.74, 7.74, 18.1], [-11.01, 2.66, 18.2], [-8.2, 2.63, 18.22], [-9.59, 3.56, 18.64], [-6.78, 2.56, 19.22], [-6.78, 5.5, 19.76], [-8.42, 0.22, 19.79], [-6.89, 1.03, 20.03], [-8.2, 6.32, 20.32], [-9.58, 3.87, 20.34], [-6.78, 3.87, 20.34], [-11.01, 6.32, 20.36], [-9.7, 1.03, 20.64], [-5.61, 0.22, 20.89], [-9.59, 5.5, 20.92], [-9.59, 2.56, 21.43], [-6.78, 3.56, 22.05], [-11.0, 2.62, 22.42], [-8.22, 2.66, 22.45], [-5.91, 0.01, 22.6], [-9.69, 5.57, 22.65], [-6.91, 5.01, 23.02], [-5.61, 6.17, 23.25], [-5.58, 1.37, 23.62], [-8.45, 5.23, 23.84], [-8.48, 2.29, 24.12], [-9.72, 1.11, 24.47], [-6.88, 1.87, 24.65], [-8.93, 3.84, 24.8], [-11.02, 6.44, 24.9], [-8.2, 6.52, 24.99], [-9.64, 7.36, 25.49], [-6.75, 6.54, 25.94], [-6.86, 1.89, 26.36], [-9.4, 3.66, 26.46], [-6.76, 5.38, 27.22], [-8.5, 2.2, 26.83], [-6.56, 0.28, 26.86], [-3.65, 5.17, 41.23], [-5.52, 7.11, 41.26], [-5.52, 5.17, 39.58], [-3.65, 7.1, 39.49], [-3.65, 5.17, 37.61], [-5.52, 7.1, 37.62], [-5.52, 5.17, 35.8], [-3.65, 7.1, 35.8], [-3.65, 5.17, 33.93], [-5.52, 7.1, 33.93], [-5.52, 5.11, 32.14], [-3.63, 7.1, 32.07], [-3.63, 5.17, 30.27], [-5.5, 7.09, 30.23], [-5.43, 5.26, 28.49], [-3.77, 7.18, 28.04], [-11.13, 5.17, 41.23], [-1.78, 7.11, 41.26], [-1.77, 5.17, 39.58], [-11.14, 7.1, 39.49], [-11.14, 5.17, 37.61], [-1.78, 7.1, 37.62], [-1.78, 5.17, 35.8], [-11.14, 7.1, 35.8], [-11.14, 5.17, 33.93], [-1.78, 7.1, 33.93], [-1.78, 5.15, 32.13], [-11.19, 7.12, 32.04], [-11.07, 5.19, 30.09], [-1.77, 7.09, 30.13], [-1.78, 5.19, 28.71], [-10.32, 7.31, 27.81], [-7.39, 5.17, 41.23], [-9.26, 7.11, 41.26], [-9.26, 5.17, 39.58], [-7.4, 7.1, 39.49], [-7.4, 5.17, 37.61], [-9.27, 7.1, 37.62], [-9.26, 5.17, 35.8], [-7.39, 7.1, 35.8], [-7.39, 5.17, 33.93], [-9.26, 7.1, 33.93], [-9.26, 5.22, 32.13], [-7.37, 7.15, 32.07], [-7.37, 5.16, 30.27], [-9.28, 7.11, 30.31], [-9.21, 5.16, 28.5], [-7.52, 7.04, 28.43], [-3.65, 1.29, 41.23], [-5.52, 3.23, 41.26], [-5.52, 1.3, 39.58], [-3.65, 3.23, 39.49], [-3.65, 1.29, 37.61], [-5.52, 3.23, 37.62], [-5.52, 1.29, 35.8], [-3.65, 3.23, 35.8], [-3.65, 1.29, 33.93], [-5.52, 3.23, 33.93], [-5.52, 1.34, 32.15], [-3.65, 3.21, 32.06], [-3.62, 1.27, 30.24], [-5.54, 3.23, 30.2], [-5.43, 0.95, 28.32], [-3.76, 3.22, 28.36], [-11.13, 1.29, 41.23], [-1.78, 3.23, 41.26], [-1.77, 1.3, 39.58], [-11.14, 3.23, 39.49], [-11.14, 1.29, 37.61], [-1.78, 3.23, 37.62], [-1.78, 1.29, 35.8], [-11.14, 3.23, 35.8], [-11.14, 1.29, 33.93], [-1.78, 3.23, 33.93], [-1.78, 1.32, 32.14], [-11.14, 3.21, 32.01], [-11.15, 1.28, 30.09], [-1.76, 3.2, 30.13], [-1.91, 1.17, 28.43], [-11.11, 3.25, 27.99], [-7.39, 1.29, 41.23], [-9.26, 3.23, 41.26], [-9.26, 1.3, 39.58], [-7.4, 3.23, 39.49], [-7.4, 1.29, 37.61], [-9.27, 3.23, 37.62], [-9.26, 1.29, 35.8], [-7.39, 3.23, 35.8], [-7.39, 1.29, 33.93], [-9.26, 3.23, 33.93], [-9.26, 1.28, 32.09], [-7.42, 3.2, 32.06], [-7.36, 1.33, 30.13], [-9.25, 3.24, 30.15], [-9.19, 1.45, 28.44], [-7.19, 3.45, 28.1]], "largest_force_eV_per_A": 0.07}, "notes_on_the_results": {"warnings": ["Si₃N₄'s bare levels, and so the dipole, are those of its partly filled plane, and may be far from a real surface's. So may the line-up, where the crystals hardly bond.", "The crystals have begun to react or mix, and the values include that. These atoms have lost at least half of their shortest bonds to their own crystal, and are bonded to the other: 1 N of Si₃N₄ (from Si to V).", "Alone, the slab of Si₃N₄ has rearranged, moving an atom of N by 1.2 Å. Its bare levels are that slab's, and the work is measured against it."]}, "run_times": ["structure search with the learned potential PET-MAD and D3 (264 atoms): 1,053 s on 16 vCPUs (AMD EPYC).", "r²SCAN+rVV10 potentials and edges of a bulk crystal in our DFT code (28 atoms): 8 s on 16 vCPUs (AMD EPYC).", "HSE06 band edges of a bulk crystal in our DFT code (28 atoms): 12 s on 16 vCPUs (AMD EPYC).", "r²SCAN+rVV10 relaxation of a slab in our DFT code, 7 runs (96 to 264 atoms): 84 to 1,428 s each on 16 vCPUs (AMD EPYC, Intel Xeon).", "r²SCAN+rVV10 single point of a slab in our DFT code, 3 runs (264 atoms): 321 to 556 s each on 60 vCPUs (AMD EPYC, Intel Xeon).", "r²SCAN+rVV10 single point of a slab in our DFT code, 4 runs (96 to 168 atoms): 71 to 179 s each on 16 vCPUs (AMD EPYC, Intel Xeon)."]}